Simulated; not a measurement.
{"series": "Paramagnetic pairs with Sc on a site of Ga in wurtzite GaN, at the charge +1", "what_changes": "its partner (a small v is a vacancy)", "about": "These values are gathered from the members' own records, and the series may have further members that aren't given here. A pair of members is compared in the methods that have both. The methods disagree on it if two put it in opposite orders, each by more than any stated margin, and it's otherwise too close to tell if one is within that margin. Signs are counted likewise. A percentage is null where the mean size is within the margin. Agreement between methods doesn't show that they're right.", "quantities": [{"quantity": "the principal hyperfine coupling of ⁶⁹Ga, for the shell and along the axis where it's largest in HSE06, in MHz", "methods_and_checks": ["These are calculated by DFT in VASP, in HSE06, a dielectric-dependent PBE0, r²SCAN and PBEsol, all at HSE06's static structure, with no spin–orbit coupling. Even in the hybrids, a small isotropic part can be off by tens of per cent or more for that reason, as each record's tests on radicals show. Each cell has one k-point. For the same spin density a coupling goes as 1/S. Against measured couplings, HSE06's median error in size was 7% for nuclei other than transition-metal guests' own, which passed our check, and 39% for those, which missed it: d³ and d⁵ ions were too small, and the d⁷ and d⁸ ions of Co, Ni and Cu too large."], "members": [{"member": "B_Ga, S = 1/2", "HSE06": -104.0, "DD-PBE0": -102.0, "r²SCAN": -108.0, "PBEsol": -86.5}, {"member": "Ca_Ga, S = 1", "HSE06": -51.6, "DD-PBE0": -49.7, "r²SCAN": -47.6, "PBEsol": -30.4}, {"member": "F_N, S = 1/2", "note": "never the lowest charge", "HSE06": 1713.0, "DD-PBE0": 1681.0, "r²SCAN": 1786.0, "PBEsol": 1568.0}, {"member": "Fe_Ga, S = 2", "HSE06": 22.6, "DD-PBE0": 18.9, "r²SCAN": 17.7, "PBEsol": 11.6}, {"member": "Mn_Ga, S = 3/2", "HSE06": 31.9, "DD-PBE0": 32.6, "r²SCAN": 36.7, "PBEsol": 38.0}, {"member": "N_i, S = 1", "HSE06": 78.6, "DD-PBE0": 80.8, "r²SCAN": 86.8, "PBEsol": 91.8}], "agreement": {"margin": 1.0, "all methods": {"on_each_member's_sign": {"agree": 6, "disagree": 0}, "on_each_pair's_order": {"agree": 15, "disagree": 0}}, "DD-PBE0 against HSE06": {"on_each_member's_sign": {"agree": 6, "disagree": 0}, "on_each_pair's_order": {"agree": 15, "disagree": 0}, "mean_difference": -4.82, "mean_absolute_difference_as_percent_of_the_mean_size": 2.1, "mean_absolute_difference_in_changes_between_members_as_percent_of_their_mean_size": 2.0}, "r²SCAN against HSE06": {"on_each_member's_sign": {"agree": 6, "disagree": 0}, "on_each_pair's_order": {"agree": 15, "disagree": 0}, "mean_difference": 13.5, "mean_absolute_difference_as_percent_of_the_mean_size": 4.9, "mean_absolute_difference_in_changes_between_members_as_percent_of_their_mean_size": 4.5}, "PBEsol against HSE06": {"on_each_member's_sign": {"agree": 6, "disagree": 0}, "on_each_pair's_order": {"agree": 15, "disagree": 0}, "mean_difference": -16.3, "mean_absolute_difference_as_percent_of_the_mean_size": 10.7, "mean_absolute_difference_in_changes_between_members_as_percent_of_their_mean_size": 9.7}}}, {"quantity": "the principal hyperfine coupling of ¹⁴N, for the shell and along the axis where it's largest in HSE06, in MHz", "methods_and_checks": ["These are calculated by DFT in VASP, in HSE06, a dielectric-dependent PBE0, r²SCAN and PBEsol, all at HSE06's static structure, with no spin–orbit coupling. Even in the hybrids, a small isotropic part can be off by tens of per cent or more for that reason, as each record's tests on radicals show. Each cell has one k-point. For the same spin density a coupling goes as 1/S. Against measured couplings, HSE06's median error in size was 7% for nuclei other than transition-metal guests' own, which passed our check, and 39% for those, which missed it: d³ and d⁵ ions were too small, and the d⁷ and d⁸ ions of Co, Ni and Cu too large."], "members": [{"member": "B_Ga, S = 1/2", "HSE06": 107.0, "DD-PBE0": 103.0, "r²SCAN": 128.0, "PBEsol": 77.2}, {"member": "Ca_Ga, S = 1", "note": "In PBEsol this coupling differs between the one k-point and a mesh by 10% of the larger.", "HSE06": 49.2, "DD-PBE0": 45.3, "r²SCAN": 47.5, "PBEsol": 23.8}, {"member": "F_N, S = 1/2", "note": "never the lowest charge", "HSE06": 40.4, "DD-PBE0": 40.1, "r²SCAN": 43.4, "PBEsol": 38.0}, {"member": "Fe_Ga, S = 2", "HSE06": 10.3, "DD-PBE0": 10.2, "r²SCAN": 11.7, "PBEsol": 9.22}, {"member": "Mn_Ga, S = 3/2", "HSE06": 11.0, "DD-PBE0": 11.0, "r²SCAN": 12.4, "PBEsol": 9.7}, {"member": "N_i, S = 1", "HSE06": 34.3, "DD-PBE0": 31.8, "PBEsol": 25.0}]}]}